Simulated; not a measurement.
{"material": "P-62m Yb₃Si₅(10-10) on Pmn2₁ Cu₂CdSiSe₄(010)", "family": "metals on semiconductors and insulators", "design": {"substrate": "Cu2CdSiSe4", "film": "Yb3Si5", "fit": 1}, "method": "One abrupt interface between two stoichiometric slabs in vacuum, at 0 K, with the film strained to the substrate. Indices are on the axes of each space group's standard setting. Each crystal was relaxed beforehand in r²SCAN+rVV10 in VASP. The learned potential PET-MAD ranked its faces and endings, and with D3 chose the arrangement, and but for magnetic metals and some other magnets set the film's thinning and inner displacements and each slab's far face, which DFT holds as they are. r²SCAN+rVV10 in our DFT code (PAW, 480 eV, dipole correction) relaxed up to 6 Å on each side of the interface, and the same atoms of each slab alone, for up to three pairs of endings. The values are those of the pair with the highest work of separation less the cost of its two cuts, which is the potential's less what the bare slabs gain in DFT. Band edges are those of the unstrained bulk crystals in HSE06, plus any spin–orbit shift from r²SCAN in VASP, lined up by the atoms' potentials in each slab's middle, and followed to the interface along any field there.", "check_against_measurements": {"summary": "The barriers were compared with published measurements on 249 pairs, whatever face was measured and with a pair's two barriers related by its measured gap, and were 0.45 eV off for electrons and 0.53 for holes (root mean square), with the largest misses on wide gaps. Their differences between two substrates under one metal beat predicting none, though for electrons only narrowly without the gaps of over 5 eV, but those between two metals on one substrate didn't: they were 0.44 eV off against 0.38, though 70% of those measured at 0.2 eV or more had the right sign. The works were compared with those of 62 pairs, mostly from liquid drops on ceramics or glass and then raised by 28% (the median by which the solid metals' calculated surface energies exceed their liquids' measured surface tensions), and were 0.76 J/m² too high on average, most of all on nitrides, SiC and diamond, and their differences were worse than predicting none (1.04 against 0.54 J/m²). The dipole is unchecked. Where two metals' barriers were calculated to differ by 0.65 eV or more, the measured difference was typically a third of that, so a ranking of metals is the calculation's, and may not hold in real contacts. The 25 electron barriers that were calculated at 0.6 eV or less, with 1.5 eV or more for holes, were 0.5 eV too low on average. About a fifth of the library was added after this comparison: most of its magnets, ordered alloys and semimetals, every crystal of over 24 atoms, and those with Pr, Nd or a noble gas. Eleven electron barriers with those metals, seven of them Cr's, were then 0.77 eV off, or 0.43 without Cr on BN, which was 2.2 eV too low. Three more were stopped unfinished.", "properties": {"electron barrier": {"bar": "missed, with an error in a change of substrate of 0.63 eV, against a bar of 0.40 and 1.31 for predicting no change", "least_change_taken_as_resolved": "0.65 eV"}, "hole barrier": {"bar": "missed, with an error in a change of substrate of 0.80 eV, against a bar of 0.40 and 1.71 for predicting no change", "least_change_taken_as_resolved": "0.8 eV"}}, "failed": {"a barrier's change between two metals on one substrate": "an error of 0.44 eV, against a bar of 0.40 and 0.38 for predicting no change", "work of separation": "an error in a change of 1.04 J/m², against a bar of 0.45 and 0.54 for predicting no change"}}, "warnings": ["Nothing tests how far the two crystals would react in time, or whether this interface could be grown. Other faces, endings or oxygen contents can give very different values."], "caution": "Some of these results are doubtful; see the notes after them.", "substrate": {"formula": "Cu2CdSiSe4", "space_group": "Pmn2_1", "lattice_lengths_A": [7.989, 6.775, 6.556], "face": "(010)", "cells_in_the_ending": 1, "outer_planes_before_relaxing": "Cu₂Se₂, SiSe at 1.0 Å, CdSe at 1.3 Å", "on_the_relaxed_bare_face": "each element's outermost atom lies at a depth of 0.0 Å for Se, 0.8 Å for Cu, 1.2 Å for Si and 1.4 Å for Cd", "hse06_gap_eV": 1.57, "r2scan_rvv10_gap_without_spin_orbit_coupling_eV": 0.8, "spin_orbit_coupling_included": true, "bare_ionisation_energy_eV": 5.58, "bare_electron_affinity_eV": 4.01}, "film": {"formula": "Yb3Si5", "space_group": "P-62m", "lattice_lengths_A": [6.852, 6.852, 4.198], "face": "(10-10)", "cells_in_the_ending": 1, "outer_planes_before_relaxing": "YbSi, YbSi₂ at 2.0 Å", "on_the_relaxed_bare_face": "each element's outermost atom lies at a depth of 0.0 Å for Si and 0.2 Å for Yb", "note": "The lattice lengths are the unstrained crystal's, and the bare levels the strained film's.", "bare_work_function_eV": 3.33}, "fit": "2 cells of Yb₃Si₅(10-10) on 1 of Cu₂CdSiSe₄(010), with [1-210] along [001], in 52.4 Å² and 96 atoms; the film is strained by −4.3% and −4.8% in the plane and +2.3% along its normal", "values": {"electron_barrier_eV": -0.12, "hole_barrier_eV": 1.69, "work_of_separation_J_per_m2": 1.27, "shortest_distance_across_A": 2.24, "interface_dipole_eV": -0.56}, "standard_errors": {"electron_barrier_eV": 0.2, "hole_barrier_eV": 0.2, "interface_dipole_eV": 0.2}, "definitions": {"electron_barrier_eV": "The substrate's conduction edge less the Fermi level.", "hole_barrier_eV": "The Fermi level less the substrate's valence edge.", "work_of_separation_J_per_m2": "The energy to part the interface into two relaxed slabs, with the film still strained.", "shortest_distance_across_A": "The shortest distance between an atom of the substrate and one of the film.", "interface_dipole_eV": "How far joining raises the film's levels against the substrate's, from where a common vacuum level puts them.", "standard_errors": "Rough allowances for tied endings, a field in a slab, charge in r²SCAN's bands or a semimetal's gap on the k-mesh. They aren't statistical, and leave out the method's own error."}, "search": ["the learned potential PET-MAD, with D3's dispersion, relaxed 32 placings of 2 pairs of endings, and has a work of separation of 1.26 J/m² for this one", "Cu₂CdSiSe₄ ends, before relaxing and in one cell of its face, in Cu₂Se₂, SiSe at 1.0 Å, CdSe at 1.3 Å", "Yb₃Si₅ ends, before relaxing and in one cell of its face, in YbSi, YbSi₂ at 2.0 Å", "the potential has no spin, and was given Ca in place of Yb"], "other_endings": ["in the same DFT with Yb₃Si₅ ending in YbSi₂, YbSi₂ at 2.1 Å, which ranks 0.51 J/m² behind: electron barrier 0.62 eV, hole barrier 0.95 eV, dipole −0.44 eV and work of separation 0.75 J/m², with a bare work function of 4.19 eV for Yb₃Si₅ and Si–Cu nearest across (its joined cell's furthest atom, of Cu, moved 0.53 Å)"], "bonding": "shortest distance across 2.24 Å (Si–Cu, the film's atom first); contacts within 1.17 times their covalent radii and 0.7 Å of both atoms' shortest: Si–Cu 3.8 per nm² at 2.24 Å, Yb–Se 9.5 per nm² at 3.13–3.36 Å, Yb–Si 1.9 per nm² at 3.35 Å, Yb–Cd 1.9 per nm² at 3.45 Å", "structure": {"cell_A": [[6.556, 0.0, 0.0], [0.0, 7.989, 0.0], [0.0, 0.0, 51.2]], "symbols": "Se Se Cu Cu Se Si Cd Se Se Cd Si Se Cu Cu Se Se Se Se Cu Cu Se Si Cd Se Se Cd Si Se Cu Cu Se Se Se Se Cu Cu Se Si Cd Se Se Cd Si Se Cu Cu Se Se Se Se Cu Cu Se Si Cd Se Se Cd Si Se Cu Cu Se Se Si Si Yb Yb Si Si Yb Si Si Si Yb Yb Si Si Yb Si Si Si Yb Yb Si Si Yb Si Si Si Yb Yb Si Si Yb Si", "substrate_atoms": 64, "positions_from_the_learned_potential_A": [[5.72, 2.19, 6.8], [5.72, 5.81, 6.8], [3.56, 2.04, 7.64], [3.55, 5.95, 7.64], [2.25, 3.99, 7.63], [6.5, 4.0, 7.95], [6.41, 0.01, 8.14], [2.56, 7.99, 8.24], [5.91, 4.0, 10.19], [3.24, 3.99, 10.13], [3.23, 0.0, 10.42], [5.52, 0.0, 10.62], [0.0, 2.01, 11.37], [0.0, 5.98, 11.37], [2.39, 1.82, 11.5], [2.39, 6.17, 11.5], [5.67, 2.17, 13.63], [5.67, 5.81, 13.63], [3.28, 1.99, 13.76], [3.28, 6.0, 13.76], [2.24, 3.99, 14.55], [6.5, 3.99, 14.75], [6.53, 0.0, 14.92], [2.63, 0.0, 14.94], [5.9, 3.99, 16.96], [3.25, 3.99, 16.98], [3.23, 0.0, 17.16], [5.52, 0.0, 17.36], [0.0, 2.01, 18.15], [0.0, 5.98, 18.15], [2.39, 1.82, 18.28], [2.39, 6.17, 18.28], [5.67, 2.17, 20.4], [5.67, 5.81, 20.4], [3.28, 1.99, 20.53], [3.28, 6.0, 20.53], [2.24, 3.99, 21.32], [6.5, 3.99, 21.52], [6.53, 0.0, 21.69], [2.63, 0.0, 21.72], [5.9, 3.99, 23.74], [3.25, 3.99, 23.76], [3.23, 0.0, 23.93], [5.52, 0.0, 24.13], [0.0, 2.01, 24.92], [0.0, 5.98, 24.92], [2.39, 1.82, 25.05], [2.39, 6.17, 25.05], [5.67, 2.17, 27.18], [5.67, 5.81, 27.18], [3.29, 1.98, 27.28], [3.29, 5.99, 27.28], [2.22, 3.99, 28.05], [6.49, 3.99, 28.31], [6.53, 0.0, 28.39], [2.62, 7.98, 28.43], [5.93, 4.0, 30.56], [3.3, 4.0, 30.39], [3.23, 0.0, 30.61], [5.53, 7.99, 30.88], [6.42, 1.95, 31.96], [6.42, 6.04, 31.97], [2.35, 1.78, 31.8], [2.35, 6.22, 31.81], [2.88, 5.99, 44.26], [5.15, 5.99, 44.33], [0.73, 3.99, 44.4], [4.0, 3.99, 42.2], [1.81, 5.99, 42.19], [6.09, 5.99, 42.21], [0.59, 3.99, 40.16], [3.04, 5.99, 40.16], [6.06, 6.02, 38.16], [1.79, 6.05, 38.17], [3.95, 3.99, 38.12], [0.68, 3.99, 36.35], [5.09, 6.0, 36.01], [2.8, 5.98, 36.05], [2.94, 3.99, 33.82], [5.87, 5.16, 33.97], [2.88, 1.99, 44.26], [5.15, 2.0, 44.33], [0.73, 7.98, 44.4], [4.0, 7.98, 42.2], [1.81, 2.0, 42.19], [6.09, 1.99, 42.21], [0.59, 7.98, 40.16], [3.04, 1.99, 40.16], [6.06, 1.96, 38.16], [1.79, 1.94, 38.17], [3.98, 7.98, 38.06], [0.7, 7.98, 35.93], [5.09, 1.98, 36.01], [2.8, 2.0, 36.05], [4.14, 7.98, 33.83], [5.86, 2.82, 33.97]], "relaxed_positions_A": [[5.72, 2.19, 6.8], [5.72, 5.81, 6.8], [3.56, 2.04, 7.64], [3.55, 5.95, 7.64], [2.25, 3.99, 7.63], [6.5, 4.0, 7.95], [6.41, 0.01, 8.14], [2.56, 7.99, 8.24], [5.91, 4.0, 10.19], [3.24, 3.99, 10.13], [3.23, 0.0, 10.42], [5.52, 0.0, 10.62], [0.0, 2.01, 11.37], [0.0, 5.98, 11.37], [2.39, 1.82, 11.5], [2.39, 6.17, 11.5], [5.67, 2.17, 13.63], [5.67, 5.81, 13.63], [3.28, 1.99, 13.76], [3.28, 6.0, 13.76], [2.24, 3.99, 14.55], [6.5, 3.99, 14.75], [6.53, 0.0, 14.92], [2.63, 0.0, 14.94], [5.9, 3.99, 16.96], [3.25, 3.99, 16.98], [3.23, 0.0, 17.16], [5.52, 0.0, 17.36], [0.0, 2.01, 18.15], [0.0, 5.98, 18.15], [2.39, 1.82, 18.28], [2.39, 6.17, 18.28], [5.67, 2.17, 20.4], [5.67, 5.81, 20.4], [3.28, 1.99, 20.53], [3.28, 6.0, 20.53], [2.24, 3.99, 21.32], [6.5, 3.99, 21.52], [6.53, 0.0, 21.69], [2.63, 0.0, 21.72], [5.9, 3.99, 23.74], [3.25, 3.99, 23.76], [3.23, 0.0, 23.93], [5.52, 0.0, 24.13], [0.0, 2.01, 24.92], [0.0, 5.98, 24.92], [2.39, 1.82, 25.05], [2.39, 6.17, 25.05], [5.67, 2.17, 27.18], [5.67, 5.81, 27.18], [3.28, 1.99, 27.3], [3.28, 6.0, 27.3], [2.24, 3.99, 28.09], [6.5, 3.99, 28.33], [6.54, 0.0, 28.42], [2.63, 7.99, 28.48], [5.96, 3.99, 30.56], [3.31, 4.0, 30.48], [3.26, -0.0, 30.68], [5.56, 7.99, 30.89], [6.44, 1.93, 31.99], [6.44, 6.06, 31.99], [2.38, 1.78, 31.85], [2.38, 6.21, 31.86], [2.99, 5.99, 44.08], [5.26, 5.99, 44.15], [0.84, 3.99, 44.22], [4.11, 3.99, 42.02], [1.92, 5.99, 42.01], [6.2, 5.99, 42.03], [0.7, 3.99, 39.98], [3.15, 5.99, 39.98], [5.95, 6.0, 38.22], [1.73, 6.03, 38.07], [3.86, 3.99, 37.92], [0.59, 3.99, 36.36], [5.04, 5.99, 35.99], [2.7, 6.02, 35.92], [3.15, 3.99, 33.93], [5.95, 5.18, 33.99], [2.99, 1.99, 44.08], [5.26, 2.0, 44.15], [0.84, 7.99, 44.22], [4.11, 7.99, 42.02], [1.92, 2.0, 42.01], [6.2, 2.0, 42.03], [0.7, 7.99, 39.98], [3.15, 1.99, 39.98], [5.95, 1.99, 38.22], [1.73, 1.96, 38.07], [3.89, 7.99, 37.87], [0.6, 7.99, 36.12], [5.04, 2.0, 35.99], [2.7, 1.97, 35.92], [4.1, 7.99, 33.92], [5.95, 2.8, 33.99]], "largest_force_eV_per_A": 0.037}, "notes_on_the_results": {"known_limit": "Against measurements of liquid metals on crystals with a gap, this method's works of separation did worse than predicting no change. They are those of ideal, clean faces, and can be many times the measured ones, above all on diamond, SiC and nitrides. ", "warnings": ["The Fermi level has reached r²SCAN's own conduction band, whose carriers hold it back, so the barriers are less sure. The edges are read just behind the relaxed atoms.", "A negative barrier's size isn't reliable, since the edges were corrected after the charge had settled, and the k-mesh misses the band's extremum. It means that there is little or no barrier, and that the other is about the gap."]}, "run_times": ["structure search with the learned potential PET-MAD and D3 (96 atoms): 130 s on 16 vCPUs (AMD EPYC).", "r²SCAN+rVV10 potentials and edges of a bulk crystal in our DFT code (16 atoms): 9 s on 16 vCPUs (AMD EPYC).", "HSE06 band edges of a bulk crystal in our DFT code (16 atoms): 16 s on 16 vCPUs (AMD EPYC).", "r²SCAN+rVV10 relaxation of a slab in our DFT code, 4 runs (32 to 96 atoms): 161 to 3,160 s each on 16 vCPUs (AMD EPYC, Intel Xeon).", "r²SCAN+rVV10 single point of a slab in our DFT code, 4 runs (32 to 96 atoms): 94 to 2,438 s each on 16 vCPUs (Intel Xeon).", "r²SCAN+rVV10 relaxation of a slab in our DFT code (64 atoms): 188 s on 16 vCPUs (Intel Xeon).", "r²SCAN+rVV10 single point of a slab in our DFT code (64 atoms): 119 s on 16 vCPUs (Intel Xeon)."]}